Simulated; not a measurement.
{"material": "Fm-3m TaC(100) on R-3m RbErS₂(10-11)", "family": "metals on semiconductors and insulators", "design": {"substrate": "RbErS2", "film": "TaC", "fit": 1}, "method": "One abrupt interface between two stoichiometric slabs in vacuum, at 0 K, with the film strained to the substrate. Indices are on the axes of each space group's standard setting. Each crystal was relaxed beforehand in r²SCAN+rVV10 in VASP. The learned potential PET-MAD ranked its faces and endings, and with D3 chose the arrangement, and but for magnetic metals and some other magnets set the film's thinning and inner displacements and each slab's far face, which DFT holds as they are. r²SCAN+rVV10 in our DFT code (PAW, 480 eV, dipole correction) relaxed up to 6 Å on each side of the interface, and the same atoms of each slab alone, for up to three pairs of endings. The values are those of the pair with the highest work of separation less the cost of its two cuts, which is the potential's less what the bare slabs gain in DFT. Band edges are those of the unstrained bulk crystals in HSE06, plus any spin–orbit shift from r²SCAN in VASP, lined up by the atoms' potentials in each slab's middle, and followed to the interface along any field there.", "check_against_measurements": {"summary": "The barriers were compared with published measurements on 249 pairs, whatever face was measured and with a pair's two barriers related by its measured gap, and were 0.45 eV off for electrons and 0.53 for holes (root mean square), with the largest misses on wide gaps. Their differences between two substrates under one metal beat predicting none, though for electrons only narrowly without the gaps of over 5 eV, but those between two metals on one substrate didn't: they were 0.44 eV off against 0.38, though 70% of those measured at 0.2 eV or more had the right sign. The works were compared with those of 62 pairs, mostly from liquid drops on ceramics or glass and then raised by 28% (the median by which the solid metals' calculated surface energies exceed their liquids' measured surface tensions), and were 0.76 J/m² too high on average, most of all on nitrides, SiC and diamond, and their differences were worse than predicting none (1.04 against 0.54 J/m²). The dipole is unchecked. Where two metals' barriers were calculated to differ by 0.65 eV or more, the measured difference was typically a third of that, so a ranking of metals is the calculation's, and may not hold in real contacts. The 25 electron barriers that were calculated at 0.6 eV or less, with 1.5 eV or more for holes, were 0.5 eV too low on average. About a fifth of the library was added after this comparison: most of its magnets, ordered alloys and semimetals, every crystal of over 24 atoms, and those with Pr, Nd or a noble gas. Eleven electron barriers with those metals, seven of them Cr's, were then 0.77 eV off, or 0.43 without Cr on BN, which was 2.2 eV too low. Three more were stopped unfinished.", "properties": {"electron barrier": {"bar": "missed, with an error in a change of substrate of 0.63 eV, against a bar of 0.40 and 1.31 for predicting no change", "least_change_taken_as_resolved": "0.65 eV"}, "hole barrier": {"bar": "missed, with an error in a change of substrate of 0.80 eV, against a bar of 0.40 and 1.71 for predicting no change", "least_change_taken_as_resolved": "0.8 eV"}}, "failed": {"a barrier's change between two metals on one substrate": "an error of 0.44 eV, against a bar of 0.40 and 0.38 for predicting no change", "work of separation": "an error in a change of 1.04 J/m², against a bar of 0.45 and 0.54 for predicting no change"}}, "warnings": ["The 4f electrons of Er are held in the core, as for a trivalent atom, by pslibrary's PAW files with an added f projector that was set by agreement with VASP.", "Nothing tests how far the two crystals would react in time, or whether this interface could be grown. Other faces, endings or oxygen contents can give very different values."], "caution": "Some of these results are doubtful; see the notes after them.", "substrate": {"formula": "RbErS2", "space_group": "R-3m", "lattice_lengths_A": [3.999, 3.999, 22.825], "face": "(10-11)", "cells_in_the_ending": 2, "outer_planes_before_relaxing": "Rb, S₂ at 0.8 Å, Er₂ at 1.7 Å, S₂ at 2.6 Å", "on_the_relaxed_bare_face": "each element's outermost atom lies at a depth of 0.0 Å for Rb, 1.0 Å for S and 2.2 Å for Er", "hse06_gap_eV": 3.16, "r2scan_rvv10_gap_without_spin_orbit_coupling_eV": 2.63, "spin_orbit_coupling_included": true, "bare_ionisation_energy_eV": 4.71, "bare_electron_affinity_eV": 1.55}, "film": {"formula": "TaC", "space_group": "Fm-3m", "lattice_lengths_A": [4.455, 4.455, 4.455], "face": "(100)", "cells_in_the_ending": 1, "outer_planes_before_relaxing": "TaC, TaC at 2.2 Å", "on_the_relaxed_bare_face": "each element's outermost atom lies at a depth of 0.0 Å for C and 0.2 Å for Ta", "note": "The lattice lengths are the unstrained crystal's, and the bare levels the strained film's.", "bare_work_function_eV": 3.7}, "fit": "12 cells of TaC(100) on 4 of RbErS₂(10-11), with [011] along [2-31-1], in 123.1 Å² and 240 atoms; the film is strained by +3.3% and +0.1% in the plane and −0.2% along its normal", "values": {"electron_barrier_eV": 0.34, "hole_barrier_eV": 2.83, "work_of_separation_J_per_m2": 0.42, "shortest_distance_across_A": 2.76, "interface_dipole_eV": 1.81}, "standard_errors": {}, "definitions": {"electron_barrier_eV": "The substrate's conduction edge less the Fermi level.", "hole_barrier_eV": "The Fermi level less the substrate's valence edge.", "work_of_separation_J_per_m2": "The energy to part the interface into two relaxed slabs, with the film still strained.", "shortest_distance_across_A": "The shortest distance between an atom of the substrate and one of the film.", "interface_dipole_eV": "How far joining raises the film's levels against the substrate's, from where a common vacuum level puts them."}, "search": ["the learned potential PET-MAD, with D3's dispersion, relaxed 32 placings, and has a work of separation of 0.45 J/m² for this one", "RbErS₂(10-11) is made neutral by a partly filled outer plane, and ends, before relaxing and in 2 cells of its face, in Rb, S₂ at 0.8 Å, Er₂ at 1.7 Å, S₂ at 2.6 Å", "TaC ends, before relaxing and in one cell of its face, in TaC, TaC at 2.2 Å", "the potential has no spin, and was given Y in place of Er"], "other_endings": [], "bonding": "shortest distance across 2.76 Å (Ta–S, the film's atom first); contacts within 1.17 times their covalent radii and 0.7 Å of both atoms' shortest: Ta–S 3.2 per nm² at 2.76–3.19 Å, Ta–Rb 2.4 per nm² at 2.91–3.47 Å, C–Rb 3.2 per nm² at 3.05–3.36 Å, Ta–Er 1.6 per nm² at 4.03–4.11 Å", "structure": {"cell_A": [[-5.999, -7.695, 0.0], [9.998, -7.695, 0.0], [0.0, 0.0, 48.0]], "symbols": "Rb S S Er Er S S Rb Rb S S Er Er S S Rb Rb S S Er Er S S Rb Rb S S Er Er S S Rb Rb S S Er Er S S Rb Rb S S Er Er S S Rb Rb S S Er Er S S Rb Rb S S Er Er S S Rb Rb S S Er Er S S Rb Rb S S Er Er S S Rb Rb S S Er Er S S Rb Rb S S Er Er S S Rb Ta C Ta C Ta C Ta C Ta C Ta C Ta C Ta C Ta C Ta C Ta C Ta C Ta C Ta C Ta C Ta C Ta C Ta C Ta C Ta C Ta C Ta C Ta C Ta C Ta C Ta C Ta C Ta C Ta C Ta C Ta C Ta C Ta C Ta C Ta C Ta C Ta C Ta C Ta C Ta C Ta C Ta C Ta C Ta C Ta C Ta C Ta C Ta C Ta C Ta C Ta C Ta C Ta C Ta C Ta C Ta C Ta C Ta C Ta C Ta C Ta C Ta C Ta C Ta C Ta C Ta C Ta C Ta C Ta C Ta C Ta C Ta C", "substrate_atoms": 96, "positions_from_the_learned_potential_A": [[5.97, -10.58, 6.89], [7.97, -8.34, 7.92], [4.03, -8.28, 7.88], [3.99, -14.69, 8.99], [-1.99, -6.94, 9.03], [5.98, -12.84, 9.7], [0.02, -5.2, 9.77], [-1.95, -2.72, 10.46], [3.95, -10.39, 10.43], [0.01, -0.2, 11.48], [5.99, -7.9, 11.49], [-4.0, -6.17, 12.32], [0.0, -6.19, 12.33], [-2.0, -4.57, 13.28], [4.0, -12.26, 13.28], [-0.0, -2.08, 14.07], [6.0, -9.77, 14.07], [-4.0, -7.28, 14.86], [0.0, -7.28, 14.86], [-2.0, -5.67, 15.78], [4.0, -13.36, 15.78], [-0.0, -4.05, 16.71], [6.0, -11.74, 16.71], [4.0, -9.25, 17.5], [8.0, -9.25, 17.5], [-2.0, -6.76, 18.29], [4.0, -14.46, 18.29], [-0.0, -5.15, 19.21], [-4.0, -5.15, 19.21], [4.0, -11.22, 20.13], [-2.0, -3.53, 20.13], [6.0, -8.73, 20.92], [-0.0, -1.04, 20.92], [0.0, -6.24, 21.71], [-4.0, -6.24, 21.71], [4.0, -12.32, 22.62], [-2.0, -4.64, 22.61], [6.0, -10.65, 23.59], [-0.01, -2.98, 23.62], [8.06, -8.17, 24.3], [3.97, -8.15, 24.47], [3.91, -13.44, 25.24], [-2.01, -5.79, 25.06], [5.92, -11.82, 25.98], [-0.0, -4.13, 26.03], [-2.09, -3.15, 27.38], [4.12, -10.16, 27.06], [6.42, -8.01, 27.22], [-2.02, -10.58, 6.89], [-0.03, -8.34, 7.92], [-3.97, -8.28, 7.88], [1.99, -6.99, 8.99], [6.01, -6.94, 9.03], [3.98, -5.14, 9.7], [2.02, -12.9, 9.77], [0.05, -10.41, 10.46], [1.95, -2.7, 10.43], [2.01, -7.9, 11.48], [-2.01, -7.9, 11.49], [4.0, -6.17, 12.32], [8.0, -6.19, 12.33], [-0.0, -12.26, 13.28], [2.0, -4.57, 13.28], [2.0, -9.77, 14.07], [-2.0, -9.77, 14.07], [4.0, -7.28, 14.86], [8.0, -7.28, 14.86], [6.0, -5.67, 15.78], [2.0, -5.67, 15.78], [2.0, -11.74, 16.71], [4.0, -4.05, 16.71], [2.0, -1.56, 17.5], [-0.0, -9.25, 17.5], [6.0, -6.76, 18.29], [2.0, -6.76, 18.29], [2.0, -12.84, 19.21], [4.0, -5.15, 19.21], [2.0, -3.53, 20.13], [-0.0, -11.22, 20.13], [-2.0, -8.73, 20.92], [2.0, -8.73, 20.92], [8.0, -6.24, 21.71], [4.0, -6.24, 21.71], [2.01, -4.63, 22.64], [-0.0, -12.31, 22.64], [-2.01, -10.62, 23.66], [2.02, -10.63, 23.56], [0.12, -8.19, 24.46], [-4.13, -8.2, 24.46], [2.03, -5.73, 25.21], [6.04, -5.64, 25.21], [4.01, -4.05, 26.09], [2.06, -11.58, 26.06], [0.05, -10.27, 27.23], [1.94, -2.76, 27.26], [-2.06, -7.9, 27.26], [5.1, -11.71, 40.9], [4.85, -9.47, 41.11], [-2.65, -3.69, 38.78], [5.1, -11.71, 38.85], [5.1, -11.71, 36.62], [-4.65, -6.26, 36.62], [-2.65, -3.69, 34.39], [5.1, -11.71, 34.42], [5.18, -11.68, 32.22], [-2.62, -3.67, 32.13], [-2.58, -3.65, 29.96], [5.1, -11.73, 29.91], [2.61, -9.78, 40.9], [2.35, -7.54, 41.11], [4.85, -9.47, 38.78], [2.6, -9.79, 38.85], [2.6, -9.79, 36.62], [2.85, -12.03, 36.62], [4.86, -9.46, 34.38], [2.6, -9.79, 34.42], [2.55, -9.8, 32.22], [4.82, -9.48, 32.15], [4.76, -9.52, 30.06], [2.57, -9.79, 29.93], [0.11, -7.86, 40.9], [-0.14, -5.62, 41.11], [2.35, -7.54, 38.78], [0.1, -7.86, 38.85], [0.1, -7.86, 36.62], [0.35, -10.11, 36.62], [2.35, -7.55, 34.38], [0.1, -7.86, 34.42], [0.13, -7.93, 32.24], [2.36, -7.52, 32.17], [2.35, -7.52, 30.12], [0.09, -7.85, 29.9], [-2.39, -5.94, 40.9], [-2.64, -3.69, 41.11], [-0.15, -5.62, 38.78], [-2.4, -5.94, 38.85], [-2.4, -5.94, 36.62], [-2.15, -8.18, 36.62], [-0.15, -5.6, 34.39], [-2.4, -5.94, 34.42], [-2.4, -5.85, 32.24], [-0.14, -5.64, 32.17], [-0.14, -5.64, 30.14], [-2.39, -5.94, 29.89], [3.1, -14.27, 40.9], [2.85, -12.03, 41.11], [-4.65, -6.26, 38.78], [3.1, -14.28, 38.85], [3.1, -14.27, 36.62], [-0.65, -1.13, 36.62], [-4.64, -6.24, 34.39], [3.1, -14.27, 34.43], [3.11, -14.27, 32.27], [-4.64, -6.26, 32.18], [-4.64, -6.25, 30.14], [3.11, -14.28, 29.93], [0.61, -12.35, 40.9], [0.35, -10.11, 41.11], [2.85, -12.03, 38.78], [0.6, -12.35, 38.85], [0.6, -12.35, 36.62], [6.85, -6.9, 36.62], [2.85, -12.03, 34.39], [0.6, -12.35, 34.42], [0.59, -12.28, 32.23], [2.87, -12.03, 32.17], [2.85, -12.06, 30.13], [0.61, -12.38, 29.9], [-1.89, -10.43, 40.9], [-2.14, -8.18, 41.11], [0.35, -10.11, 38.78], [-1.9, -10.43, 38.85], [-1.9, -10.43, 36.62], [4.35, -4.98, 36.62], [0.36, -10.1, 34.39], [-1.9, -10.43, 34.42], [-1.89, -10.45, 32.23], [0.33, -10.11, 32.13], [0.33, -10.11, 29.95], [-1.9, -10.42, 29.94], [-4.39, -8.5, 40.9], [-4.64, -6.26, 41.11], [-2.15, -8.18, 38.78], [-4.4, -8.5, 38.85], [-4.4, -8.5, 36.62], [1.85, -3.05, 36.62], [-2.15, -8.19, 34.41], [-4.4, -8.5, 34.43], [-4.39, -8.56, 32.25], [-2.14, -8.17, 32.24], [-2.15, -8.16, 30.23], [-4.39, -8.47, 29.93], [7.1, -9.14, 40.9], [6.85, -6.9, 41.11], [-0.65, -1.13, 38.78], [7.1, -9.15, 38.85], [7.1, -9.14, 36.62], [-2.65, -3.69, 36.62], [-0.64, -1.13, 34.4], [7.1, -9.14, 34.42], [7.06, -9.2, 32.22], [-0.66, -1.13, 32.18], [-0.63, -1.09, 30.15], [7.11, -9.11, 29.95], [4.6, -7.22, 40.9], [4.35, -4.98, 41.11], [6.85, -6.9, 38.78], [4.6, -7.22, 38.85], [4.6, -7.22, 36.62], [4.85, -9.46, 36.62], [6.85, -6.91, 34.4], [4.6, -7.22, 34.42], [4.61, -7.27, 32.23], [6.85, -6.89, 32.21], [6.87, -6.88, 30.19], [4.6, -7.23, 29.88], [2.11, -5.3, 40.9], [1.85, -3.05, 41.11], [4.35, -4.98, 38.78], [2.1, -5.3, 38.85], [2.1, -5.3, 36.62], [2.35, -7.54, 36.62], [4.35, -4.97, 34.39], [2.1, -5.3, 34.42], [2.09, -5.22, 32.22], [4.35, -5.0, 32.16], [4.35, -5.01, 30.12], [2.1, -5.31, 29.89], [-0.39, -3.37, 40.9], [-0.64, -1.13, 41.11], [1.85, -3.05, 38.78], [-0.4, -3.37, 38.85], [-0.4, -3.37, 36.62], [-0.15, -5.62, 36.62], [1.86, -3.05, 34.39], [-0.39, -3.37, 34.43], [-0.38, -3.38, 32.23], [1.86, -3.05, 32.14], [1.86, -3.04, 29.96], [-0.36, -3.37, 29.95]], "relaxed_positions_A": [[5.97, -10.58, 6.89], [7.97, -8.34, 7.92], [4.03, -8.28, 7.88], [3.99, -14.69, 8.99], [-1.99, -6.94, 9.03], [5.98, -12.84, 9.7], [0.02, -5.2, 9.77], [-1.95, -2.72, 10.46], [3.95, -10.39, 10.43], [0.01, -0.2, 11.48], [5.99, -7.9, 11.49], [-4.0, -6.17, 12.32], [0.0, -6.19, 12.33], [-2.0, -4.57, 13.28], [4.0, -12.26, 13.28], [0.0, -2.08, 14.07], [6.0, -9.77, 14.07], [-4.0, -7.28, 14.86], [0.0, -7.28, 14.86], [-2.0, -5.67, 15.78], [4.0, -13.36, 15.78], [0.0, -4.05, 16.71], [6.0, -11.74, 16.71], [4.0, -9.25, 17.5], [8.0, -9.25, 17.5], [-2.0, -6.76, 18.29], [4.0, -14.46, 18.29], [0.0, -5.15, 19.21], [-4.0, -5.15, 19.21], [4.0, -11.22, 20.13], [-2.0, -3.53, 20.13], [6.0, -8.73, 20.92], [0.0, -1.04, 20.92], [0.0, -6.24, 21.71], [-4.0, -6.24, 21.71], [4.0, -12.35, 22.62], [-2.0, -4.65, 22.6], [6.0, -10.69, 23.54], [-0.01, -3.02, 23.57], [8.07, -8.24, 24.36], [3.92, -8.18, 24.43], [3.93, -13.45, 25.13], [-2.01, -5.76, 25.02], [5.92, -11.83, 25.93], [0.01, -4.11, 25.99], [-2.09, -2.96, 27.13], [4.05, -10.28, 26.92], [6.21, -8.0, 27.11], [-2.02, -10.58, 6.89], [-0.03, -8.34, 7.92], [-3.97, -8.28, 7.88], [1.99, -6.99, 8.99], [6.01, -6.94, 9.03], [3.98, -5.14, 9.7], [2.02, -12.9, 9.77], [0.05, -10.41, 10.46], [1.95, -2.7, 10.43], [2.01, -7.9, 11.48], [-2.01, -7.9, 11.49], [4.0, -6.17, 12.32], [8.0, -6.19, 12.33], [0.0, -12.26, 13.28], [2.0, -4.57, 13.28], [2.0, -9.77, 14.07], [-2.0, -9.77, 14.07], [4.0, -7.28, 14.86], [8.0, -7.28, 14.86], [6.0, -5.67, 15.78], [2.0, -5.67, 15.78], [2.0, -11.74, 16.71], [4.0, -4.05, 16.71], [2.0, -1.56, 17.5], [0.0, -9.25, 17.5], [6.0, -6.76, 18.29], [2.0, -6.76, 18.29], [2.0, -12.84, 19.21], [4.0, -5.15, 19.21], [2.0, -3.53, 20.13], [0.0, -11.22, 20.13], [-2.0, -8.73, 20.92], [2.0, -8.73, 20.92], [8.0, -6.24, 21.71], [4.0, -6.24, 21.71], [2.01, -4.65, 22.65], [-0.01, -12.32, 22.62], [-2.0, -10.67, 23.59], [2.01, -10.69, 23.5], [0.14, -8.2, 24.43], [-4.12, -8.23, 24.46], [2.03, -5.71, 25.15], [6.02, -5.66, 25.09], [4.01, -4.05, 26.03], [2.03, -11.66, 25.94], [0.07, -10.29, 27.04], [1.96, -2.7, 27.07], [-1.98, -7.9, 27.15], [5.15, -11.68, 40.73], [4.9, -9.44, 40.94], [-2.6, -3.67, 38.61], [5.15, -11.68, 38.68], [5.15, -11.68, 36.44], [-4.6, -6.23, 36.44], [-2.6, -3.66, 34.2], [5.14, -11.68, 34.24], [5.2, -11.65, 32.04], [-2.59, -3.66, 31.97], [-2.58, -3.61, 29.81], [5.15, -11.69, 29.75], [2.65, -9.76, 40.73], [2.4, -7.52, 40.94], [4.9, -9.44, 38.61], [2.65, -9.76, 38.68], [2.65, -9.76, 36.44], [2.9, -12.0, 36.44], [4.89, -9.44, 34.2], [2.65, -9.76, 34.25], [2.62, -9.78, 32.04], [4.88, -9.44, 32.0], [4.81, -9.49, 29.91], [2.63, -9.75, 29.79], [0.15, -7.83, 40.73], [-0.1, -5.59, 40.94], [2.4, -7.52, 38.61], [0.15, -7.84, 38.68], [0.15, -7.84, 36.44], [0.4, -10.08, 36.44], [2.4, -7.52, 34.2], [0.15, -7.83, 34.24], [0.17, -7.9, 32.04], [2.39, -7.51, 31.98], [2.39, -7.51, 29.92], [0.14, -7.82, 29.75], [-2.35, -5.91, 40.73], [-2.6, -3.67, 40.94], [-0.1, -5.59, 38.61], [-2.35, -5.91, 38.68], [-2.35, -5.91, 36.44], [-2.1, -8.16, 36.44], [-0.1, -5.59, 34.2], [-2.35, -5.91, 34.24], [-2.37, -5.83, 32.04], [-0.1, -5.6, 31.99], [-0.1, -5.62, 29.93], [-2.34, -5.93, 29.73], [3.15, -14.25, 40.73], [2.9, -12.0, 40.94], [-4.6, -6.23, 38.61], [3.15, -14.25, 38.68], [3.15, -14.25, 36.44], [-0.6, -1.1, 36.44], [-4.59, -6.23, 34.2], [3.15, -14.25, 34.25], [3.17, -14.24, 32.07], [-4.59, -6.23, 32.0], [-4.6, -6.23, 29.94], [3.15, -14.25, 29.73], [0.65, -12.32, 40.73], [0.4, -10.08, 40.94], [2.9, -12.0, 38.61], [0.65, -12.33, 38.68], [0.65, -12.32, 36.44], [6.9, -6.87, 36.44], [2.9, -12.0, 34.2], [0.65, -12.33, 34.24], [0.62, -12.25, 32.05], [2.9, -12.01, 32.0], [2.9, -12.03, 29.94], [0.65, -12.35, 29.75], [-1.85, -10.4, 40.73], [-2.1, -8.16, 40.94], [0.4, -10.08, 38.61], [-1.85, -10.4, 38.68], [-1.85, -10.4, 36.44], [4.4, -4.95, 36.44], [0.4, -10.07, 34.2], [-1.86, -10.4, 34.25], [-1.84, -10.44, 32.04], [0.39, -10.08, 31.98], [0.4, -10.1, 29.82], [-1.87, -10.4, 29.79], [-4.35, -8.48, 40.73], [-4.6, -6.23, 40.94], [-2.1, -8.16, 38.61], [-4.35, -8.48, 38.68], [-4.35, -8.48, 36.44], [1.9, -3.03, 36.44], [-2.11, -8.17, 34.2], [-4.35, -8.48, 34.25], [-4.36, -8.53, 32.06], [-2.1, -8.15, 32.05], [-2.13, -8.17, 30.04], [-4.34, -8.46, 29.77], [7.15, -9.12, 40.73], [6.9, -6.87, 40.94], [-0.6, -1.1, 38.61], [7.15, -9.12, 38.68], [7.15, -9.12, 36.44], [-2.6, -3.67, 36.44], [-0.6, -1.11, 34.2], [7.14, -9.11, 34.24], [7.14, -9.19, 32.03], [-0.61, -1.09, 31.99], [-0.58, -1.06, 29.94], [7.14, -9.08, 29.8], [4.65, -7.19, 40.73], [4.4, -4.95, 40.94], [6.9, -6.87, 38.61], [4.65, -7.2, 38.68], [4.65, -7.19, 36.44], [4.9, -9.44, 36.44], [6.89, -6.88, 34.21], [4.65, -7.19, 34.24], [4.62, -7.22, 32.04], [6.9, -6.87, 32.03], [6.94, -6.85, 30.0], [4.65, -7.2, 29.72], [2.15, -5.27, 40.73], [1.9, -3.03, 40.94], [4.4, -4.95, 38.61], [2.15, -5.27, 38.68], [2.15, -5.27, 36.44], [2.4, -7.51, 36.44], [4.39, -4.95, 34.19], [2.14, -5.27, 34.24], [2.16, -5.22, 32.03], [4.4, -4.97, 31.98], [4.42, -4.97, 29.92], [2.14, -5.29, 29.73], [-0.35, -3.35, 40.73], [-0.6, -1.1, 40.94], [1.9, -3.03, 38.61], [-0.35, -3.35, 38.68], [-0.35, -3.35, 36.44], [-0.1, -5.59, 36.44], [1.89, -3.03, 34.21], [-0.35, -3.35, 34.24], [-0.37, -3.33, 32.02], [1.89, -3.03, 31.98], [1.9, -3.01, 29.82], [-0.33, -3.34, 29.78]], "largest_force_eV_per_A": 0.077}, "notes_on_the_results": {"known_limit": "Against measurements of liquid metals on crystals with a gap, this method's works of separation did worse than predicting no change. They are those of ideal, clean faces, and can be many times the measured ones, above all on diamond, SiC and nitrides. Where our DFT code holds a lanthanide's 4f shell in the core, it uses pslibrary's PAW files with an added f projector. That projector was set by agreement with VASP, so a repeat in VASP isn't wholly independent. ", "warnings": ["RbErS₂'s bare levels, and so the dipole, are those of its partly filled plane, and may be far from a real surface's. So may the line-up, where the crystals hardly bond."]}, "run_times": ["structure search with the learned potential PET-MAD and D3 (240 atoms): 435 s on 16 vCPUs (AMD EPYC).", "r²SCAN+rVV10 potentials and edges of a bulk crystal in our DFT code (4 atoms): 11 s on 16 vCPUs (Intel Xeon).", "HSE06 band edges of a bulk crystal in our DFT code (4 atoms): 19 s on 16 vCPUs (AMD EPYC).", "r²SCAN+rVV10 relaxation of a slab in our DFT code, 3 runs (96 to 240 atoms): 62 to 1,614 s each on 16 vCPUs (AMD EPYC).", "r²SCAN+rVV10 single point of a slab in our DFT code (240 atoms): 492 s on 60 vCPUs (AMD EPYC).", "r²SCAN+rVV10 single point of a slab in our DFT code, 2 runs (96 to 144 atoms): 101 to 253 s each on 16 vCPUs (AMD EPYC, Intel Xeon)."]}